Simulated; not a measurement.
{"formula": "Mg4B6O12Se", "space_group": "I-43m", "property": "Bader charges", "method": {"name": "r²SCAN, with Bader's analysis of the density", "program": "our DFT code", "known_error": "In our tests on over 100 crystals, our DFT code's and VASP's mean charges of an element differed by 0.01 e in the median, and by about 0.3 e at most, in perchlorates, where our DFT code's match a calculation with all the electrons."}, "notes": ["A Bader charge is not an oxidation state: in a salt it's usually smaller, and in an alloy it also counts how the atoms share the space.", "Our own script averages the atoms' charges, and gives any maximum of the density on a bond between two like atoms of a non-metal or metalloid to those atoms.", "The remaining notes are on the crystal's structure and ground state.", "The gap in r²SCAN is typically 20 to 30% too narrow, by our tests."], "values": {"mean_charges_e": {"Mg": 1.74, "B": 2.45, "O": -1.67, "Se": -1.62}, "mean_basin_volumes_Å3": {"Mg": 5.2, "B": 1.2, "O": 13.5, "Se": 40.8}}, "structure": {"cell": {"a": 7.729}, "sites": [["Mg", "8c", 0.1868, 0.1868, 0.1868], ["B", "12d", 0.25, 0.5, 0], ["O", "24g", 0.1461, 0.1461, 0.4339], ["Se", "2a", 0, 0, 0]], "relaxed_in": "r²SCAN", "starting_structure": "a guess, made by putting other elements into another crystal's structure, and relaxing or resizing it with learned potentials"}, "ground_state": {"method": "r²SCAN", "program": "our DFT code", "energy_above_hull_meV_per_atom": 0, "magnetic_order": "none"}, "run_times": {"this_property": ["Our DFT code, r²SCAN single point with Bader charges (23 atoms, 6×6×6 k-mesh): 41 s on 4 vCPUs (AMD EPYC)."]}}